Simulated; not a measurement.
{"formula": "Fr2LiAlP2", "space_group": "Ibam", "property": "band gap", "method": {"name": "HSE06, without phonons or spin–orbit coupling, but for the values that name the coupling", "program": "dft", "known_error": "In our tests on 150 semiconductors to which it gave 1 to 4 eV, HSE06 missed the measured gap by 0.3 eV on average, and was up to about 1 eV too narrow in ionic ones."}, "notes": ["HSE06's band edges were sought on its k-mesh, at points where the ground state's bands lie at or near their edges, and where its own levels pointed to a narrower gap. So a place that symmetry doesn't fix is usually taken from those bands, and is only rough.", "The change that spin–orbit coupling makes to the gap is from HSE06 made self-consistent with it.", "Coordinates of k are in the reciprocal axes of the conventional cell.", "The remaining notes are on the crystal's structure and ground state.", "Nearly all the compounds of Fr from which the hull is built are copies of like elements' compounds, so a missing competing phase is likelier than usual."], "structure": {"cell": {"a": 6.263, "b": 17.521, "c": 6.166}, "sites": [["Fr", "8j", 0.2285, 0.1709, 0], ["Li", "4a", 0, 0, 0.25], ["Al", "4b", 0.5, 0, 0.25], ["P", "8j", 0.2192, 0.4276, 0]], "relaxed_in": "r²SCAN+rVV10", "starting_structure": "a guess, made by putting other elements into another crystal's structure, with its cell estimated from like compounds, by learned potentials and a fit to DFT's volumes"}, "values": {"band_gap_eV": 2.01, "gap_type": "indirect", "valence_top_at": "near k = (0.43, 0.11, 0)", "conduction_bottom_at": "Γ", "least_direct_gap_eV": 2.17, "least_direct_gap_at": "Γ", "band_gap_with_spin_orbit_eV": 2.01, "least_direct_gap_with_spin_orbit_eV": 2.1}, "ground_state": {"method": "r²SCAN+rVV10", "program": "dft", "energy_above_hull_meV_per_atom": 0, "band_gap_eV": 1.8, "band_gap_with_spin_orbit_eV": 1.8, "magnetic_order": "none"}, "run_times": {"this_property": ["HSE06 single point with band energies, 2 runs (12 atoms): 11 s (15 k-points, bands at 1 k-point) and 22 s (32 k-points, bands at 8 k-points) on 16 vCPUs (Intel Xeon).", "HSE06+SOC single point with band energies (12 atoms, 15 k-points, bands at 1 k-point): 7.2 min on 32 vCPUs (Intel Xeon).", "Together these used 4.0 vCPU-hours."]}}